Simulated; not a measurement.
{"formula": "Tl3CmCl6", "space_group": "P2_1/c", "property": "magnetic ground state among collinear orders", "method": {"name": "r²SCAN+rVV10", "program": "dft", "known_error": "On compounds of Ce, Yb and the actinides in our tests, it told rightly whether a magnet has a net moment or is an antiferromagnet in 29 of 41, and gave moments to 30 of 43 that have no magnetic order."}, "notes": ["The moments are spins alone, and a site's is that within a sphere whose radius is about 0.4 of its atom's shortest bond.", "The values with spin–orbit coupling rest on a further run, with no atom moved and the spins started along c. All the others leave it out.", "Nearly all the compounds of Cm from which the hull is built are copies of like elements' compounds, so a missing competing phase is likelier than usual.", "Without spin–orbit coupling, the gap in r²SCAN+rVV10 of a halide of Tl or Pb is typically about 10% too narrow.", "With spin–orbit coupling a gap in r²SCAN+rVV10 is usually too narrow, so it needn't be nearer the real one than the gap without."], "caution": "Some of these results are doubtful; see the notes after them.", "values": {"magnetic_order": "ferromagnetic", "kind_of_order_is_decided_in_this_method": false, "net_moment_μB_per_formula_unit": 7.0, "magnetisation_T": 0.26, "site_moments_μB": {"Cm": 6.67}, "with_spin_orbit": {"sizes_of_spin_moments_μB": {"Cm": 6.5}, "net_spin_moment_μB_per_formula_unit": 6.83}, "without_it_on_the_same_k_points": {"sizes_of_spin_moments_μB": {"Cm": 6.67}, "net_spin_moment_μB_per_formula_unit": 7.0}}, "structure": {"cell": {"a": 7.169, "b": 8.299, "c": 12.126, "beta": 120.24}, "sites": [["Tl", "2a", 0, 0, 0], ["Tl", "4e", 0.1983, 0.0904, 0.7436], ["Cm", "2d", 0.5, 0, 0.5], ["Cl", "4e", 0.137, 0.1578, 0.4541], ["Cl", "4e", 0.2757, 0.721, 0.4215], ["Cl", "4e", 0.4164, 0.067, 0.2612]], "relaxed_in": "r²SCAN+rVV10", "starting_structure": "a guess, made by putting other elements into another crystal's structure, with its cell estimated from like compounds, by learned potentials and a fit to DFT's volumes"}, "ground_state": {"method": "r²SCAN+rVV10", "program": "dft", "energy_above_hull_meV_per_atom": 49}, "notes_on_the_results": {"notes": ["The magnetic order is undecided, since the lowest states are too close to rank with confidence. One of them has opposed spins and no net moment, and the values are for another. The spins lie 7.2 Å or more apart and hardly couple, so they would be paramagnetic at all but the lowest temperatures.", "This is the lowest state found from six collinear starts. The gap depends on the order: in r²SCAN+rVV10 and on the same k-points, another state, with opposed spins and no net moment, has a gap that is 0.05 eV wider."]}}